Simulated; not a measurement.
{"series": "Paramagnetic Rh as an interstitial, at the charge +2, with S = 1/2", "what_changes": "the host or the site, and with them perhaps the atom that holds the spin", "about": "These values are gathered from the members' own records, and the series may have further members that aren't given here. A pair of members is compared in the methods that have both. The methods disagree on it if two put it in opposite orders, each by more than any stated margin, and it's otherwise too close to tell if one is within that margin. Signs are counted likewise. A percentage is null where the mean size is within the margin. Agreement between methods doesn't show that they're right.", "quantities": [{"quantity": "the isotropic hyperfine coupling of ¹⁰³Rh, in MHz", "methods_and_checks": ["These are calculated by DFT in VASP, in HSE06, a dielectric-dependent PBE0, r²SCAN and PBEsol, all at HSE06's static structure, with no spin–orbit coupling. Even in the hybrids, a small isotropic part can be off by tens of per cent or more for that reason, as each record's tests on radicals show. Each cell has one k-point. For the same spin density a coupling goes as 1/S. Against measured couplings, HSE06's median error in size was 7% for nuclei other than transition-metal guests' own, which passed our check, and 39% for those, which missed it: d³ and d⁵ ions were too small, and the d⁷ and d⁸ ions of Co, Ni and Cu too large."], "members": [{"member": "Rh_i(+2) in 4H-SiC", "HSE06": 40.7, "DD-PBE0": 34.9, "r²SCAN": 48.5, "PBEsol": 19.7}, {"member": "Rh_i(+2) in monoclinic HfO₂", "HSE06": -101.0, "DD-PBE0": -100.0, "r²SCAN": -91.5, "PBEsol": -116.0}, {"member": "Rh_i(+2) in wurtzite GaN", "HSE06": 38.2, "DD-PBE0": 35.0, "r²SCAN": 46.9, "PBEsol": 15.8}, {"member": "Rh_i(+2) in α-Al₂O₃", "HSE06": 42.9, "DD-PBE0": 50.1, "r²SCAN": 53.4, "PBEsol": 19.2}, {"member": "Rh_i(+2) in β-Si₃N₄", "HSE06": 45.8, "DD-PBE0": 47.6, "r²SCAN": 58.8, "PBEsol": 22.8}], "agreement": {"margin": 1.0, "all methods": {"on_each_member's_sign": {"agree": 5, "disagree": 0}, "on_each_pair's_order": {"agree": 7, "disagree": 1, "too_close_to_tell": 2}}, "DD-PBE0 against HSE06": {"on_each_member's_sign": {"agree": 5, "disagree": 0}, "on_each_pair's_order": {"agree": 8, "disagree": 1, "too_close_to_tell": 1}, "mean_difference": 0.2, "mean_absolute_difference_as_percent_of_the_mean_size": 7.1, "mean_absolute_difference_in_changes_between_members_as_percent_of_their_mean_size": 10.4}, "r²SCAN against HSE06": {"on_each_member's_sign": {"agree": 5, "disagree": 0}, "on_each_pair's_order": {"agree": 10, "disagree": 0}, "mean_difference": 9.9, "mean_absolute_difference_as_percent_of_the_mean_size": 18.4, "mean_absolute_difference_in_changes_between_members_as_percent_of_their_mean_size": 4.1}, "PBEsol against HSE06": {"on_each_member's_sign": {"agree": 5, "disagree": 0}, "on_each_pair's_order": {"agree": 9, "disagree": 0, "too_close_to_tell": 1}, "mean_difference": -21.0, "mean_absolute_difference_as_percent_of_the_mean_size": 39.1, "mean_absolute_difference_in_changes_between_members_as_percent_of_their_mean_size": 6.5}}}, {"quantity": "the net spin in the space that is nearer to the guest than to any other atom, in electrons", "methods_and_checks": ["These are calculated by DFT in VASP, in HSE06, a dielectric-dependent PBE0, r²SCAN and PBEsol, all at HSE06's static structure, with no spin–orbit coupling. Even in the hybrids, a small isotropic part can be off by tens of per cent or more for that reason, as each record's tests on radicals show. Each cell has one k-point. For the same spin density a coupling goes as 1/S. Against measured couplings, HSE06's median error in size was 7% for nuclei other than transition-metal guests' own, which passed our check, and 39% for those, which missed it: d³ and d⁵ ions were too small, and the d⁷ and d⁸ ions of Co, Ni and Cu too large."], "members": [{"member": "Rh_i(+2) in 4H-SiC", "HSE06": 0.529, "DD-PBE0": 0.501, "r²SCAN": 0.505, "PBEsol": 0.437}, {"member": "Rh_i(+2) in monoclinic HfO₂", "HSE06": 0.815, "DD-PBE0": 0.808, "r²SCAN": 0.788, "PBEsol": 0.718}, {"member": "Rh_i(+2) in wurtzite GaN", "HSE06": 0.667, "DD-PBE0": 0.651, "r²SCAN": 0.651, "PBEsol": 0.581}, {"member": "Rh_i(+2) in α-Al₂O₃", "HSE06": 0.711, "DD-PBE0": 0.725, "r²SCAN": 0.705, "PBEsol": 0.656}, {"member": "Rh_i(+2) in β-Si₃N₄", "HSE06": 0.783, "DD-PBE0": 0.783, "r²SCAN": 0.776, "PBEsol": 0.691}], "agreement": {"margin": 0.02, "all methods": {"on_each_member's_sign": {"agree": 5, "disagree": 0}, "on_each_pair's_order": {"agree": 9, "disagree": 0, "too_close_to_tell": 1}}, "DD-PBE0 against HSE06": {"on_each_member's_sign": {"agree": 5, "disagree": 0}, "on_each_pair's_order": {"agree": 10, "disagree": 0}, "mean_difference": -0.0074, "mean_absolute_difference_as_percent_of_the_mean_size": 1.9, "mean_absolute_difference_in_changes_between_members_as_percent_of_their_mean_size": 14.5}, "r²SCAN against HSE06": {"on_each_member's_sign": {"agree": 5, "disagree": 0}, "on_each_pair's_order": {"agree": 9, "disagree": 0, "too_close_to_tell": 1}, "mean_difference": -0.016, "mean_absolute_difference_as_percent_of_the_mean_size": 2.3, "mean_absolute_difference_in_changes_between_members_as_percent_of_their_mean_size": 8.6}, "PBEsol against HSE06": {"on_each_member's_sign": {"agree": 5, "disagree": 0}, "on_each_pair's_order": {"agree": 10, "disagree": 0}, "mean_difference": -0.0844, "mean_absolute_difference_as_percent_of_the_mean_size": 12.0, "mean_absolute_difference_in_changes_between_members_as_percent_of_their_mean_size": 13.1}}}]}